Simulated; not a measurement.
{"formula": "TiP2S8", "space_group": "P-4n2", "property": "Bader charges", "method": {"name": "r²SCAN+rVV10, with Bader's analysis of the density", "program": "our DFT code", "known_error": "In our tests on over 100 crystals, our DFT code's and VASP's mean charges of an element differed by 0.01 e in the median, and by about 0.3 e at most, in perchlorates, where our DFT code's match a calculation with all the electrons."}, "notes": ["Sites are numbered by element in the order of the structure's list, and are given only where an element's atoms differ by 0.05 e or more.", "A Bader charge is not an oxidation state: in a salt it's usually smaller, and in an alloy it also counts how the atoms share the space.", "Our own script averages the atoms' charges, and gives any maximum of the density on a bond between two like atoms of a non-metal or metalloid to those atoms.", "The remaining notes are on the crystal's structure and ground state.", "The gap in r²SCAN+rVV10 is typically 20 to 30% too narrow, by our tests."], "structure": {"cell": {"a": 12.166, "c": 7.138}, "sites": [["Ti", "4f", 0.0921, 0.4079, 0.25], ["P", "8i", 0.0735, 0.1726, 0.0767], ["S", "8i", 0.0089, 0.7779, 0.3008], ["S", "8i", 0.0217, 0.8548, 0.834], ["S", "8i", 0.0578, 0.5599, 0.4803], ["S", "8i", 0.1835, 0.2861, 0.003]], "relaxed_in": "r²SCAN+rVV10", "starting_structure": "a guess, made by putting other elements into another crystal's structure, and relaxing or resizing it with learned potentials"}, "values": {"mean_charges_e": {"Ti": 1.78, "P": 1.64, "S": -0.63}, "charges_of_unlike_sites_e": {"S1": -0.82, "S2": -0.55, "S3": -0.38, "S4": -0.78}, "mean_basin_volumes_Å3": {"Ti": 8.9, "P": 9.8, "S": 29.1}}, "ground_state": {"method": "r²SCAN+rVV10", "program": "our DFT code", "energy_above_hull_meV_per_atom": 0, "magnetic_order": "none"}, "run_times": {"this_property": ["Our DFT code, r²SCAN+rVV10 single point with Bader charges (44 atoms, 54 k-points): 45 s on 16 vCPUs (AMD EPYC)."]}}